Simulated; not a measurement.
{"reaction": "TaH2I3 + SiH4 → TaH3I2 + SiH3I", "what": "Exchange of ligands in the gas: I on Ta changes places with H on the Si of SiH4.", "about": "One reaction of two uncharged molecules in the gas. The first is a precursor for atomic layer or chemical vapour deposition, a fragment of one or the product of its earlier exchanges, and the other a co-reactant, etchant, by-product or radical that it may meet. Such reactions run where doses overlap, and are only analogues of those on a surface. The reaction was listed by rule, so the same pair may react faster in another way, and its molecules may never have been made. Each is taken as a monomer, though some, such as BH3 and many of Al's, dimerise. Formulas show which atoms are joined, and no multiple bonds.", "method": {"program": "PySCF 2.15.1, in Gaussian basis sets with density fitting. Elements beyond Kr have scalar-relativistic core potentials, and lighter ones no relativity.", "search": "The learned potential OrbMol-v2 searched each molecule's shapes, conformers and spins. It sought the path from random guesses with the bonds half made, and by drawing the free molecules together, and followed each saddle down on both sides. Isomers of one complex are taken to interconvert freely.", "structures": "The lowest few forms of each molecule and the lowest path's saddles were relaxed in ωB97X-D3(BJ), in def2-TZVP with def2-SVP on C and H. So were that path's intermediates, and the reactants' complex and the deepest one where the potential binds them by over 34 kJ/mol, in one whole spin. That functional also gave the harmonic vibrations (by finite differences), the dipoles, the Mayer bond orders and the Hirshfeld charges, whose free atoms are spherical, spin-restricted Hartree–Fock ones.", "energies": "Single points on those structures in def2-TZVPD, with no counterpoise correction. ωB97M-V is the main method, and each molecule has the spin that is lowest in it. Open shells are unrestricted, and so is a singlet saddle, pair's complex or molecule with a partly filled d shell, where ωB97X-D3(BJ) finds that lower. Those states were tested for stability only in that functional, from which the others start. The d⁰ molecules of Cr, Ru and Os were tested too, unless a doubt says otherwise, but are taken as open shells only where all four functionals prefer that by 8 kJ/mol or more, since exact exchange favours it. Other singlet molecules are restricted and untested. r²SCAN has no exact exchange, and usually puts barriers too low. Spin–orbit coupling is left out, but for the levels of free O, OH and halogen atoms, which are from separate first-order PBE0 runs in our DFT code.", "CCSD(T)": "On restricted Hartree–Fock orbitals with a frozen core, in def2-TZVPP, plus MP2's change on going to def2-QZVPP. It isn't extrapolated to a complete basis. Transition metals' outer s and p shells, and the d shells of Ga to Br and In to I, are correlated in these valence bases with no counterpoise correction, which overbinds their saddles and complexes (by up to 26 kJ/mol, or 39%, in a few tests in MP2).", "thermal_terms": "Ideal gases at 1 bar, of rigid rotors with unscaled harmonic vibrations, each in one conformer. The entropy of modes under about 100 cm⁻¹ is damped by Grimme's formula. All the methods share these terms.", "rates": "Transition-state theory from the free reactants over each saddle, with Eckart's tunnelling. That is in series with their meeting, as hard spheres 5 Å across, and with the products' parting, by detailed balance with such a meeting (or for a single product, with its falling apart at kT/h). They're forward rates, in the limit of high pressure, with any complex in a steady state. An error of 10 kJ/mol changes one eightfold at 300 °C. The shared entropies' error can be tenfold too, and isn't in the spread."}, "known_errors": ["Against measurements on small molecules, ωB97M-V missed three of our five marks. Its reaction enthalpies are off by 7 kJ/mol on average (8%) in 27 cases with no transition metal, which passed, and by 20 (24%) in 14 with one, which missed. Its 16 rates of abstraction are off threefold on average, which passed. Its 12 other rates are off twentyfold, and their changes between like cases by 106%, which missed. The worst are its only two of transition metals: Ti(NMe2)4 with NH3 is ten million times too slow, for no known reason, and Fe(CO)4 with H2, which changes spin, 20,000 times too fast. Its 20 activation energies are off by 7 kJ/mol (42%), which missed. In that order CCSD(T), which lacks that Ti case, is off by 6%, 16%, elevenfold, eightfold and 21%. Four more cases have no calculated rate. Nearly all the rates are of silanes and germanes, and none is of Mo, W, Ru, Rh or Ir, nor of an exchange between centres, a silylation, an addition to an oxo or a transfer of O.", "In 47 random cases with a rate, most of them small, a separate search from other random starts gave one over ten times higher in 1 (2%), by 300,000 times, and over ten times lower in 2.", "DFT refines only the potential's lowest saddle for a stage, unless that fails. "], "molecules": {"TaH2I3": {"spin": "singlet", "reacting_bonds": ["Ta–I 2.60 Å, order 1.28"], "charges_e": ["Ta +0.38"], "dipole_D": 0.77, "symmetry_number": 2}, "SiH4": {"spin": "singlet", "reacting_bonds": ["Si–H 1.48 Å, order 0.96"], "charges_e": ["Si +0.29"], "dipole_D": 0.0, "symmetry_number": 12}, "TaH3I2": {"spin": "singlet", "reacting_bonds": ["Ta–H 1.72 Å, order 0.95"], "charges_e": ["Ta +0.38"], "dipole_D": 1.71, "symmetry_number": 2}, "SiH3I": {"spin": "singlet", "reacting_bonds": ["Si–I 2.42 Å, order 1.14"], "charges_e": ["Si +0.28"], "dipole_D": 1.18, "symmetry_number": 3}}, "reaction_enthalpy_at_298_K_kJ_mol": {"ωB97M-V": 68.2, "PW6B95-D3(BJ)": 86.6, "PBE0-D3(BJ)": 80.3, "r²SCAN-D4": 85.8, "CCSD(T)": 81.9, "range": "18.4 kJ/mol, 23% of their mean size", "signs": "agree"}, "of_which_zero_point_kJ_mol": -2.6, "reaction_entropy_at_298_K_J_mol_K": 36.4, "ωB97M-V_reaction_free_energy_at_1_bar_kJ_mol": {"100 °C": 54.2, "200 °C": 49.7, "300 °C": 45.1, "400 °C": 40.4}, "paths": [{"whole_spin": "singlet", "tries": 192, "path": "The lowest found. A lower one may exist.", "stages": [{"saddle_between": "the reactants' complex and the products' complex, by descents in DFT", "imaginary_mode_cm-1": "221i", "enthalpy_over_the_free_reactants_at_298_K_kJ_mol": {"ωB97M-V": 77.6, "PW6B95-D3(BJ)": 67.9, "PBE0-D3(BJ)": 64.4, "r²SCAN-D4": 81.9, "CCSD(T)": 79.8, "range": "17.5 kJ/mol, 24% of their mean size", "signs": "agree"}, "of_which_zero_point_kJ_mol": 7.3, "entropy_at_298_K_J_mol_K": -153.1, "parting": ["Ta–I 2.83 Å, order 0.63", "Si–H 1.68 Å, order 0.44"], "forming": ["Ta–H 1.85 Å, order 0.44", "Si–I 2.66 Å, order 0.72"], "other_bonds_between_the_two": ["Ta–Si 2.73 Å, order 0.40", "Ta–H 2.24 Å, order 0.18"], "charge_on_the_first_reactants_atoms_e": -0.05, "structure_Å": "Ta 0.00 0.00 0.00; H 0.91 0.45 -1.41; H 0.72 1.58 0.06; I -1.67 -1.14 -1.70; I -2.12 1.72 0.77; I 1.96 -1.55 0.72; Si -1.01 0.06 2.53; H -0.97 -1.18 1.64; H -0.08 0.08 3.69; H 0.28 0.70 1.69; H -2.35 -0.03 3.16"}]}], "rates": {"°C": [100, 200, 300, 400], "log10_rate_constant_cm3_per_molecule_and_s": {"ωB97M-V": [-25.3, -22.8, -21.2, -20.0], "PW6B95-D3(BJ)": [-23.9, -21.8, -20.3, -19.3], "PBE0-D3(BJ)": [-23.5, -21.4, -20.0, -19.0], "r²SCAN-D4": [-25.9, -23.3, -21.6, -20.4], "CCSD(T)": [-25.6, -23.1, -21.4, -20.2], "range": [2.4, 1.9, 1.6, 1.4]}, "ωB97M-V_log10_chance_per_collision": [-15.9, -13.5, -11.9, -10.7], "ωB97M-V_limited_at_300_°C_by": "a saddle", "ωB97M-V_tunnelling_factor_at_the_highest_saddle": [1.0, 1.0, 1.0, 1.0]}, "run_times": ["search over shapes, conformers and spins, with the learned potential OrbMol-v2, 4 runs (5 to 6 atoms): 13 to 20 s each on 4 vCPUs (AMD EPYC, Intel Xeon).", "ωB97X-D3(BJ) relaxations and vibrations, and single points in four functionals, in PySCF, 4 runs (6 atoms): 170 to 489 s each on 8 vCPUs (AMD EPYC, Intel Xeon).", "search for forms with the ligands in other places, with the learned potential OrbMol-v2, 2 runs (6 atoms): 19 to 24 s each on 4 vCPUs (AMD EPYC, Intel Xeon).", "ωB97X-D3(BJ) relaxations and vibrations, and single points in four functionals, in PySCF, 2 runs (5 atoms): 24 to 50 s each on 4 vCPUs (AMD EPYC).", "search for a reaction's path, with the learned potential OrbMol-v2, 2 runs (11 atoms): 206 to 302 s each on 16 vCPUs (AMD EPYC).", "ωB97X-D3(BJ) saddle search and vibrations, and single points in four functionals, in PySCF (11 atoms): 2,818 s on 8 vCPUs (AMD EPYC).", "CCSD(T) in a triple-zeta basis, and MP2 in that and a quadruple-zeta one, in PySCF (11 atoms): 1,936 s on 32 vCPUs (AMD EPYC).", "CCSD(T) in a triple-zeta basis, and MP2 in that and a quadruple-zeta one, in PySCF (6 atoms): 764 s on 16 vCPUs (AMD EPYC).", "CCSD(T) in a triple-zeta basis, and MP2 in that and a quadruple-zeta one, in PySCF, 2 runs (5 atoms): 38 to 39 s each on 4 vCPUs (AMD EPYC).", "CCSD(T) in a triple-zeta basis, and MP2 in that and a quadruple-zeta one, in PySCF (6 atoms): 544 s on 8 vCPUs (Intel Xeon)."]}